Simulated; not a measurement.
{"reaction": "SiCl(CH3)3 + Si(NH2)(OSiH3)3 → Si(CH3)3(NH2) + SiCl(OSiH3)3", "site": "Si(NH2)(OSiH3)3 stands for an amino group on oxide. The surface is silicon oxynitride.", "what": "Exchange. It breaks Si–Cl and Si–N, and makes Si–N and Si–Cl.", "about": "In area-selective deposition, unwanted growth often starts at a few sites or flaws of the surface that should stay bare. This is one first reaction at such a site, of a precursor, a fragment of one, an inhibitor, a co-reactant or a by-product. The second reactant is a small molecule that stands for one site of a surface, and its other groups only cap the bonds that would go on into the solid. It's free in the gas, so it lacks the solid's stiffness, crowding and neighbouring sites, and a cap that bends round and binds can set a value or a trend. Each molecule is taken as a monomer, though some dimerise, as many of Al's do. The entropies and rates are those of two free molecules, so they don't give a chance of sticking to a surface. The reaction was listed by rule, so the same pair may react faster in another way, and its molecules may never have been made. A complex may be held by a cap, and needn't be the lowest. Formulas show which atoms were joined at the start, and no multiple bonds.", "method": {"program": "PySCF 2.15.1, in Gaussian basis sets with density fitting. Elements beyond Kr have scalar-relativistic core potentials, and lighter ones no relativity.", "search": "The learned potential OrbMol-v2 searched each molecule's shapes, conformers and spins. It sought the path from random guesses with the bonds half made, and by drawing the free molecules together, and followed each saddle down on both sides. Isomers of one complex are taken to interconvert freely.", "structures": "The lowest few forms of each molecule and the lowest path's saddles were relaxed in ωB97X-D3(BJ), in def2-TZVP with def2-SVP on C and H. So were that path's intermediates, and the reactants' complex and the deepest one where the potential binds them by over 34 kJ/mol, in one whole spin. That functional also gave the harmonic vibrations (by finite differences), the dipoles, the Mayer bond orders and the Hirshfeld charges, whose free atoms are spherical, spin-restricted Hartree–Fock ones.", "energies": "Single points on those structures in def2-TZVPD, with no counterpoise correction. ωB97M-V is the main method, and each molecule has the spin that is lowest in it. Open shells are unrestricted, and so is a singlet saddle, pair's complex or molecule with a partly filled d shell, where ωB97X-D3(BJ) finds that lower. Those states were tested for stability only in that functional, from which the others start. The d⁰ molecules of Cr, Ru and Os were tested too, unless a doubt says otherwise, but are taken as open shells only where all four functionals prefer that by 8 kJ/mol or more, since exact exchange favours it. Other singlet molecules are restricted and untested. r²SCAN has no exact exchange, and usually puts barriers too low. Spin–orbit coupling is left out, but for the levels of free O, OH and halogen atoms, which are from separate first-order PBE0 runs in our DFT code.", "CCSD(T)": "On restricted Hartree–Fock orbitals with a frozen core, in def2-TZVPP, plus MP2's change on going to def2-QZVPP. It isn't extrapolated to a complete basis. Transition metals' outer s and p shells, and the d shells of Ga to Br and In to I, are correlated in these valence bases with no counterpoise correction, which overbinds their saddles and complexes (by up to 26 kJ/mol, or 39%, in a few tests in MP2).", "thermal_terms": "Ideal gases at 1 bar, of rigid rotors with unscaled harmonic vibrations, each in one conformer. The entropy of modes under about 100 cm⁻¹ is damped by Grimme's formula. All the methods share these terms.", "rates": "Transition-state theory from the free reactants over each saddle, with Eckart's tunnelling. That is in series with their meeting, as hard spheres 5 Å across, and with the products' parting, by detailed balance with such a meeting (or for a single product, with its falling apart at kT/h). They're forward rates, in the limit of high pressure, with any complex in a steady state. An error of 10 kJ/mol changes one eightfold at 300 °C. The shared entropies' error can be tenfold too, and isn't in the spread."}, "known_errors": ["Against measurements on small molecules, ωB97M-V missed three of our five marks. Its reaction enthalpies are off by 7 kJ/mol on average (8%) in 27 cases with no transition metal, which passed, and by 20 (24%) in 14 with one, which missed. Its 16 rates of abstraction are off threefold on average, which passed. Its 12 other rates are off twentyfold, and their changes between like cases by 106%, which missed. The worst are its only two of transition metals: Ti(NMe2)4 with NH3 is ten million times too slow, for no known reason, and Fe(CO)4 with H2, which changes spin, 20,000 times too fast. Its 20 activation energies are off by 7 kJ/mol (42%), which missed. In that order CCSD(T), which lacks that Ti case, is off by 6%, 16%, elevenfold, eightfold and 21%. Four more cases have no calculated rate. Nearly all the rates are of silanes and germanes, and none is of Mo, W, Ru, Rh or Ir, nor of an exchange between centres, a silylation, an addition to an oxo or a transfer of O.", "In 47 random cases with a rate, most of them small, a separate search from other random starts gave one over ten times higher in 1 (2%), by 300,000 times, and over ten times lower in 2.", "DFT refines only the potential's lowest saddle for a stage, unless that fails. ", "No site's model was checked against a measurement on a surface. So a small difference between two sites may be chance."], "molecules": {"SiCl(CH3)3": {"spin": "singlet", "reacting_bonds": ["Si–Cl 2.08 Å, order 1.09"], "charges_e": ["Si +0.39"], "dipole_D": 2.32, "symmetry_number": 3}, "Si(NH2)(OSiH3)3": {"spin": "singlet", "reacting_bonds": ["Si–N 1.70 Å, order 1.31"], "charges_e": ["Si +0.58"], "dipole_D": 1.16, "symmetry_number": 1}, "Si(CH3)3(NH2)": {"spin": "singlet", "reacting_bonds": ["Si–N 1.73 Å, order 1.15"], "charges_e": ["Si +0.41"], "dipole_D": 0.75, "symmetry_number": 1}, "SiCl(OSiH3)3": {"spin": "singlet", "reacting_bonds": ["Si–Cl 2.06 Å, order 1.12"], "charges_e": ["Si +0.57"], "dipole_D": 0.12, "symmetry_number": 3}}, "reaction_enthalpy_at_298_K_kJ_mol": {"ωB97M-V": 27.2, "PW6B95-D3(BJ)": 27.7, "PBE0-D3(BJ)": 28.1, "r²SCAN-D4": 27.0, "CCSD(T)": 24.8, "range": "3.3 kJ/mol, 12% of their mean size", "signs": "agree"}, "of_which_zero_point_kJ_mol": -1.7, "reaction_entropy_at_298_K_J_mol_K": 9.6, "ωB97M-V_reaction_free_energy_at_1_bar_kJ_mol": {"100 °C": 24.0, "200 °C": 23.7, "300 °C": 23.5, "400 °C": 23.3}, "paths": [{"whole_spin": "singlet", "tries": 248, "path": "The lowest found. A lower one may exist.", "stages": [{"saddle_between": "the reactants' complex and an intermediate that of the reacting bonds has only the old Si–N and the new Si–N, by descents on the potential, whose saddle is like this one", "imaginary_mode_cm-1": "90i", "enthalpy_over_the_free_reactants_at_298_K_kJ_mol": {"ωB97M-V": 72.7, "PW6B95-D3(BJ)": 67.3, "PBE0-D3(BJ)": 73.1, "r²SCAN-D4": 78.3, "range": "11.0 kJ/mol, 15% of their mean size", "signs": "agree"}, "of_which_zero_point_kJ_mol": 13.8, "entropy_at_298_K_J_mol_K": -231.5, "parting": ["Si–Cl 2.43 Å, order 0.61", "Si–N 1.78 Å, order 0.98"], "forming": ["Si–N 2.02 Å, order 0.65", "Si–Cl 3.14 Å, order 0.12"], "charge_on_the_first_reactants_atoms_e": -0.15, "structure_Å": "C 0.00 0.00 0.00; H 0.76 0.41 0.68; H -0.08 0.64 -0.89; H 0.35 -0.99 -0.32; Si -1.63 -0.12 0.94; C -0.98 -0.95 2.52; H -0.03 -0.48 2.83; H -1.67 -0.90 3.38; H -0.76 -2.02 2.34; C -2.24 1.60 1.36; H -1.40 2.18 1.77; H -3.04 1.59 2.11; H -2.61 2.13 0.46; Cl -2.65 -0.40 -1.26; N -3.36 -1.10 1.27; H -4.06 -0.55 0.78; H -3.55 -1.08 2.27; Si -3.35 -2.78 0.66; O -4.58 -3.00 -0.35; Si -5.50 -2.20 -1.46; H -4.83 -2.13 -2.77; H -6.76 -2.98 -1.58; H -5.83 -0.85 -0.95; O -1.92 -3.17 0.03; Si -1.37 -3.48 -1.51; H -2.48 -3.40 -2.48; H -0.28 -2.55 -1.85; H -0.84 -4.87 -1.48; O -3.55 -3.66 2.01; Si -2.77 -5.01 2.58; H -2.67 -6.03 1.51; H -3.58 -5.53 3.71; H -1.42 -4.64 3.06"}, {"imaginary_mode_cm-1": "95i", "enthalpy_over_the_free_reactants_at_298_K_kJ_mol": {"ωB97M-V": 33.4, "PW6B95-D3(BJ)": 29.9, "PBE0-D3(BJ)": 32.2, "r²SCAN-D4": 37.9, "range": "8.0 kJ/mol, 24% of their mean size", "signs": "agree"}, "of_which_zero_point_kJ_mol": 14.2, "entropy_at_298_K_J_mol_K": -232.8, "parting": ["Si–Cl 3.73 Å, order 0.03", "Si–N 1.84 Å, order 0.85"], "forming": ["Si–N 1.85 Å, order 0.84", "Si–Cl 2.70 Å, order 0.38"], "charge_on_the_first_reactants_atoms_e": -0.01, "structure_Å": "C 0.00 0.00 0.00; H 0.32 -0.96 0.42; H 0.71 0.78 0.32; H -0.99 0.25 0.41; Si -0.15 -0.05 -1.84; C -1.18 -1.48 -2.43; H -2.19 -1.41 -2.01; H -0.74 -2.44 -2.09; H -1.27 -1.51 -3.52; C -0.67 1.58 -2.55; H -0.74 1.55 -3.65; H 0.05 2.36 -2.26; H -1.66 1.87 -2.16; Cl 3.19 1.59 -1.47; N 1.51 -0.36 -2.61; H 1.39 -0.99 -3.40; H 1.89 0.54 -2.92; Si 2.86 -1.09 -1.59; O 4.21 -1.11 -2.46; Si 5.43 -0.10 -2.92; H 6.42 -1.00 -3.58; H 4.96 0.88 -3.92; H 6.09 0.55 -1.77; O 2.22 -2.61 -1.72; Si 2.15 -3.81 -0.60; H 1.72 -5.05 -1.31; H 3.48 -4.04 0.03; H 1.15 -3.49 0.45; O 2.96 -0.95 0.02; Si 3.66 0.04 1.14; H 5.01 0.49 0.73; H 2.78 1.17 1.52; H 3.81 -0.84 2.34"}], "lowest_complexes_found": [{"what": "an intermediate that of the reacting bonds has only the old Si–N and the new Si–N", "enthalpy_over_the_free_reactants_at_298_K_kJ_mol": {"ωB97M-V": 17.2, "PW6B95-D3(BJ)": 15.1, "PBE0-D3(BJ)": 10.0, "r²SCAN-D4": 14.1, "range": "7.2 kJ/mol, 51% of their mean size", "signs": "agree"}, "entropy_at_298_K_J_mol_K": -210.8, "parting": ["Si–Cl 3.91 Å, order 0.03", "Si–N 1.79 Å, order 0.94"], "forming": ["Si–N 1.83 Å, order 0.85", "Si–Cl 3.34 Å, order 0.14"], "other_bonds_between_the_two": ["Cl–H 1.79 Å, order 0.39"], "charge_on_the_first_reactants_atoms_e": -0.09}]}], "rates": {"°C": [100, 200, 300, 400], "log10_rate_constant_cm3_per_molecule_and_s": {"ωB97M-V": [-28.7, -26.4, -24.8, -23.7], "PW6B95-D3(BJ)": [-27.9, -25.8, -24.3, -23.3], "PBE0-D3(BJ)": [-28.8, -26.4, -24.9, -23.8], "r²SCAN-D4": [-29.5, -27.0, -25.3, -24.2], "range": [1.6, 1.2, 1.0, 0.9]}, "ωB97M-V_log10_chance_per_collision": [-19.1, -16.9, -15.4, -14.3], "ωB97M-V_limited_at_300_°C_by": "a saddle", "ωB97M-V_tunnelling_factor_at_the_highest_saddle": [1.0, 1.0, 1.0, 1.0]}, "run_times": ["search over shapes, conformers and spins, with the learned potential OrbMol-v2, 4 runs (14 to 19 atoms): 22 to 65 s each on 4 vCPUs (AMD EPYC, Intel Xeon).", "ωB97X-D3(BJ) relaxations and vibrations, and single points in four functionals, in PySCF, 2 runs (14 to 16 atoms): 279 to 289 s each on 8 vCPUs (Intel Xeon).", "ωB97X-D3(BJ) relaxations and vibrations, and single points in four functionals, in PySCF, 2 runs (17 to 19 atoms): 846 to 1,183 s each on 16 vCPUs (AMD EPYC).", "search for a reaction's path, with the learned potential OrbMol-v2, 2 runs (33 atoms): 2,379 to 2,879 s each on 16 vCPUs (AMD EPYC).", "ωB97X-D3(BJ) saddle search and vibrations, and single points in four functionals, in PySCF, 2 runs (33 atoms): 4,333 to 5,089 s each on 32 vCPUs (AMD EPYC, Intel Xeon).", "ωB97X-D3(BJ) relaxation of a complex, its vibrations, and single points in four functionals, in PySCF (33 atoms): 4,251 s on 32 vCPUs (AMD EPYC).", "CCSD(T) in a triple-zeta basis, and MP2 in that and a quadruple-zeta one, in PySCF, 2 runs (14 to 16 atoms): 504 to 904 s each on 16 vCPUs (AMD EPYC).", "CCSD(T) in a triple-zeta basis, and MP2 in that and a quadruple-zeta one, in PySCF, 2 runs (17 to 19 atoms): 2,219 to 2,468 s each on 32 vCPUs (AMD EPYC)."]}